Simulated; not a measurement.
{"series": "The clean faces of Ir in Fm-3m (225)", "what_changes": "the face and its ending", "about": "These values are gathered from the members' own records, and the series may have further members that aren't given here. A pair of members is compared in the methods that have both. The methods disagree on it if two put it in opposite orders, each by more than any stated margin, and it's otherwise too close to tell if one is within that margin. Signs are counted likewise. A percentage is null where the mean size is within the margin. Agreement between methods doesn't show that they're right.", "quantities": [{"quantity": "the surface energy, in J/m²", "methods_and_checks": ["Plane-wave PAW DFT, with no Hubbard U or spin–orbit coupling. rev-vdW-DF2 made the structures, and the other functionals are single points on those. Each energy had a search for lower electronic states, and is extrapolated to no smearing. optB88-vdW is close kin to rev-vdW-DF2, so their agreement shows little, and RPBE has no dispersion, which leaves layered and molecular crystals strained or unbound. Each slab is at least 12 Å thick, with the same ending on both sides and its middle held, and was shaken and relaxed in the face's smallest cell, so no larger reconstruction was searched. optB88-vdW and RPBE have spin on a slab only where rev-vdW-DF2 found a moment. Only the close-packed face and one stepped face were tried. The indices are those of a cell with sides of 3.859, 3.859 and 3.859 Å. These surface energies and work functions haven't been checked against measurements."], "members": [{"member": "(111), whose outer planes as cut, with their depths in Å, are Ir 0.0; Ir 2.2; Ir 4.5; Ir 6.7", "rev-vdW-DF2": 2.63, "r²SCAN+rVV10": 2.97, "optB88-vdW": 2.44, "RPBE": 2.02}, {"member": "(211), whose outer planes as cut, with their depths in Å, are Ir 0.0; Ir 0.8; Ir 1.6; Ir 2.4", "rev-vdW-DF2": 3.09, "r²SCAN+rVV10": 3.47, "optB88-vdW": 2.88, "RPBE": 2.47}], "agreement": {"margin": 0.03, "all methods": {"on_each_member's_sign": {"agree": 2, "disagree": 0}, "on_each_pair's_order": {"agree": 1, "disagree": 0}}, "r²SCAN+rVV10 against rev-vdW-DF2": {"on_each_member's_sign": {"agree": 2, "disagree": 0}, "on_each_pair's_order": {"agree": 1, "disagree": 0}, "mean_difference": 0.36, "mean_absolute_difference_as_percent_of_the_mean_size": 12.6, "mean_absolute_difference_in_changes_between_members_as_percent_of_their_mean_size": 8.7}, "optB88-vdW against rev-vdW-DF2": {"on_each_member's_sign": {"agree": 2, "disagree": 0}, "on_each_pair's_order": {"agree": 1, "disagree": 0}, "mean_difference": -0.2, "mean_absolute_difference_as_percent_of_the_mean_size": 7.0, "mean_absolute_difference_in_changes_between_members_as_percent_of_their_mean_size": 4.3}, "RPBE against rev-vdW-DF2": {"on_each_member's_sign": {"agree": 2, "disagree": 0}, "on_each_pair's_order": {"agree": 1, "disagree": 0}, "mean_difference": -0.615, "mean_absolute_difference_as_percent_of_the_mean_size": 21.5, "mean_absolute_difference_in_changes_between_members_as_percent_of_their_mean_size": 2.2}}}]}